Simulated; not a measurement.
{"reaction": "Sn(CH3O)Cl3 + CH3OH → Sn(CH3O)2Cl2 + HCl", "what": "Protolysis in the gas: the CH3O of CH3OH takes the place of Cl on Sn, and that leaves with its H.", "about": "One reaction of two uncharged molecules in the gas. The first is a precursor for atomic layer or chemical vapour deposition, a fragment of one or the product of its earlier exchanges, and the other a co-reactant, etchant, by-product or radical that it may meet. Such reactions run where doses overlap, and are only analogues of those on a surface. The reaction was listed by rule, so the same pair may react faster in another way, and its molecules may never have been made. Each is taken as a monomer, though some, such as BH3 and many of Al's, dimerise. Formulas show which atoms are joined, and no multiple bonds.", "method": {"program": "PySCF 2.15.1, in Gaussian basis sets with density fitting. Elements beyond Kr have scalar-relativistic core potentials, and lighter ones no relativity.", "search": "The learned potential OrbMol-v2 searched each molecule's shapes, conformers and spins. It sought the path from random guesses with the bonds half made, and by drawing the free molecules together, and followed each saddle down on both sides. Isomers of one complex are taken to interconvert freely.", "structures": "The lowest few forms of each molecule and the lowest path's saddles were relaxed in ωB97X-D3(BJ), in def2-TZVP with def2-SVP on C and H. So were that path's intermediates, and the reactants' complex and the deepest one where the potential binds them by over 34 kJ/mol, in one whole spin. That functional also gave the harmonic vibrations (by finite differences), the dipoles, the Mayer bond orders and the Hirshfeld charges, whose free atoms are spherical, spin-restricted Hartree–Fock ones.", "energies": "Single points on those structures in def2-TZVPD, with no counterpoise correction. ωB97M-V is the main method, and each molecule has the spin that is lowest in it. Open shells are unrestricted, and so is a singlet saddle, pair's complex or molecule with a partly filled d shell, where ωB97X-D3(BJ) finds that lower. Those states were tested for stability only in that functional, from which the others start. The d⁰ molecules of Cr, Ru and Os were tested too, unless a doubt says otherwise, but are taken as open shells only where all four functionals prefer that by 8 kJ/mol or more, since exact exchange favours it. Other singlet molecules are restricted and untested. r²SCAN has no exact exchange, and usually puts barriers too low. Spin–orbit coupling is left out, but for the levels of free O, OH and halogen atoms, which are from separate first-order PBE0 runs in our DFT code.", "CCSD(T)": "On restricted Hartree–Fock orbitals with a frozen core, in def2-TZVPP, plus MP2's change on going to def2-QZVPP. It isn't extrapolated to a complete basis. Transition metals' outer s and p shells, and the d shells of Ga to Br and In to I, are correlated in these valence bases with no counterpoise correction, which overbinds their saddles and complexes (by up to 26 kJ/mol, or 39%, in a few tests in MP2).", "thermal_terms": "Ideal gases at 1 bar, of rigid rotors with unscaled harmonic vibrations, each in one conformer. The entropy of modes under about 100 cm⁻¹ is damped by Grimme's formula. All the methods share these terms.", "rates": "Transition-state theory from the free reactants over each saddle, with Eckart's tunnelling. That is in series with their meeting, as hard spheres 5 Å across, and with the products' parting, by detailed balance with such a meeting (or for a single product, with its falling apart at kT/h). They're forward rates, in the limit of high pressure, with any complex in a steady state. An error of 10 kJ/mol changes one eightfold at 300 °C. The shared entropies' error can be tenfold too, and isn't in the spread."}, "known_errors": ["Against measurements on small molecules, ωB97M-V missed three of our five marks. Its reaction enthalpies are off by 7 kJ/mol on average (8%) in 27 cases with no transition metal, which passed, and by 20 (24%) in 14 with one, which missed. Its 16 rates of abstraction are off threefold on average, which passed. Its 12 other rates are off twentyfold, and their changes between like cases by 106%, which missed. The worst are its only two of transition metals: Ti(NMe2)4 with NH3 is ten million times too slow, for no known reason, and Fe(CO)4 with H2, which changes spin, 20,000 times too fast. Its 20 activation energies are off by 7 kJ/mol (42%), which missed. In that order CCSD(T), which lacks that Ti case, is off by 6%, 16%, elevenfold, eightfold and 21%. Four more cases have no calculated rate. Nearly all the rates are of silanes and germanes, and none is of Mo, W, Ru, Rh or Ir, nor of an exchange between centres, a silylation, an addition to an oxo or a transfer of O.", "In 47 random cases with a rate, most of them small, a separate search from other random starts gave one over ten times higher in 1 (2%), by 300,000 times, and over ten times lower in 2.", "DFT refines only the potential's lowest saddle for a stage, unless that fails. "], "molecules": {"Sn(CH3O)Cl3": {"spin": "singlet", "reacting_bonds": ["Sn–Cl 2.27 Å, order 1.05"], "charges_e": ["Sn +0.62"], "dipole_D": 1.6, "symmetry_number": 1}, "CH3OH": {"spin": "singlet", "reacting_bonds": ["H–O 0.96 Å, order 0.98"], "dipole_D": 1.78, "symmetry_number": 1}, "Sn(CH3O)2Cl2": {"spin": "singlet", "reacting_bonds": ["Sn–O 1.92 Å, order 0.97"], "charges_e": ["Sn +0.69"], "dipole_D": 0.39, "symmetry_number": 2}, "HCl": {"spin": "singlet", "reacting_bonds": ["H–Cl 1.28 Å, order 0.99"], "dipole_D": 1.26, "symmetry_number": 1}}, "reaction_enthalpy_at_298_K_kJ_mol": {"ωB97M-V": 53.5, "PW6B95-D3(BJ)": 56.7, "PBE0-D3(BJ)": 57.7, "r²SCAN-D4": 51.9, "CCSD(T)": 48.3, "range": "9.4 kJ/mol, 18% of their mean size", "signs": "agree"}, "of_which_zero_point_kJ_mol": -10.6, "reaction_entropy_at_298_K_J_mol_K": -23.1, "ωB97M-V_reaction_free_energy_at_1_bar_kJ_mol": {"100 °C": 62.5, "200 °C": 65.2, "300 °C": 67.9, "400 °C": 70.5}, "paths": [{"whole_spin": "singlet", "tries": 160, "path": "The lowest found. A lower one may exist.", "stages": [{"saddle_between": "the reactants' complex and the products' complex, by descents on the potential, whose saddle is like this one", "imaginary_mode_cm-1": "318i", "enthalpy_over_the_free_reactants_at_298_K_kJ_mol": {"ωB97M-V": 39.8, "PW6B95-D3(BJ)": 43.4, "PBE0-D3(BJ)": 36.2, "r²SCAN-D4": 25.3, "CCSD(T)": 38.0, "range": "18.1 kJ/mol, 50% of their mean size", "signs": "agree"}, "of_which_zero_point_kJ_mol": -7.6, "entropy_at_298_K_J_mol_K": -170.0, "parting": ["Sn–Cl 2.97 Å, order 0.32", "H–O 1.34 Å, order 0.27"], "forming": ["Sn–O 2.00 Å, order 0.70", "H–Cl 1.44 Å, order 0.67"], "charge_on_the_first_reactants_atoms_e": -0.04, "structure_Å": "Sn 0.00 0.00 0.00; C 1.15 -2.26 -1.49; H 2.08 -2.44 -2.05; H 1.23 -2.73 -0.50; H 0.31 -2.73 -2.03; O 0.98 -0.85 -1.41; Cl 0.93 2.10 0.08; Cl -2.01 -2.14 -0.40; Cl 0.23 -0.87 2.10; C -2.54 1.51 0.49; H -1.95 2.43 0.52; H -3.53 1.73 0.05; H -2.67 1.12 1.51; O -1.90 0.54 -0.35; H -2.30 -0.74 -0.40"}], "lowest_complexes_found": [{"what": "the reactants' complex", "enthalpy_over_the_free_reactants_at_298_K_kJ_mol": {"ωB97M-V": -52.0, "PW6B95-D3(BJ)": -46.9, "PBE0-D3(BJ)": -46.3, "r²SCAN-D4": -52.1, "range": "5.8 kJ/mol, 12% of their mean size", "signs": "agree"}, "entropy_at_298_K_J_mol_K": -163.0, "parting": ["Sn–Cl 2.30 Å, order 0.98", "H–O 0.97 Å, order 0.93"], "forming": ["Sn–O 2.32 Å, order 0.33", "H–Cl 3.53 Å, order 0.00"], "charge_on_the_first_reactants_atoms_e": -0.2}]}], "rates": {"°C": [100, 200, 300, 400], "log10_rate_constant_cm3_per_molecule_and_s": {"ωB97M-V": [-20.9, -19.6, -18.8, -18.1], "PW6B95-D3(BJ)": [-21.4, -20.0, -19.1, -18.4], "PBE0-D3(BJ)": [-20.4, -19.2, -18.4, -17.8], "r²SCAN-D4": [-19.0, -18.0, -17.4, -17.0], "CCSD(T)": [-20.7, -19.4, -18.6, -18.0], "range": [2.4, 2.0, 1.7, 1.4]}, "ωB97M-V_log10_chance_per_collision": [-11.5, -10.3, -9.5, -8.9], "ωB97M-V_limited_at_300_°C_by": "a saddle", "ωB97M-V_tunnelling_factor_at_the_highest_saddle": [1.0, 1.0, 1.0, 1.0]}, "run_times": ["search over shapes, conformers and spins, with the learned potential OrbMol-v2, 4 runs (2 to 13 atoms): 10 to 47 s each on 4 vCPUs (AMD EPYC, Intel Xeon).", "ωB97X-D3(BJ) relaxations and vibrations, and single points in four functionals, in PySCF, 2 runs (9 to 13 atoms): 392 to 615 s each on 8 vCPUs (AMD EPYC).", "ωB97X-D3(BJ) relaxations and vibrations, and single points in four functionals, in PySCF, 2 runs (2 to 6 atoms): 8 to 31 s each on 4 vCPUs (AMD EPYC).", "search for a reaction's path, with the learned potential OrbMol-v2, 2 runs (15 atoms): 177 to 343 s each on 16 vCPUs (AMD EPYC, Intel Xeon).", "ωB97X-D3(BJ) saddle search and vibrations, and single points in four functionals, in PySCF (15 atoms): 833 s on 8 vCPUs (AMD EPYC).", "ωB97X-D3(BJ) relaxation of a complex, its vibrations, and single points in four functionals, in PySCF (15 atoms): 1,864 s on 8 vCPUs (AMD EPYC).", "CCSD(T) in a triple-zeta basis, and MP2 in that and a quadruple-zeta one, in PySCF (15 atoms): 2,922 s on 32 vCPUs (AMD EPYC).", "CCSD(T) in a triple-zeta basis, and MP2 in that and a quadruple-zeta one, in PySCF, 2 runs (9 to 13 atoms): 859 to 1,758 s each on 16 vCPUs (AMD EPYC).", "CCSD(T) in a triple-zeta basis, and MP2 in that and a quadruple-zeta one, in PySCF, 2 runs (2 to 6 atoms): 4 to 21 s each on 4 vCPUs (AMD EPYC)."]}